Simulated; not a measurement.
{"series": "Competing phases: a (100) superlattice of rutile TiO₂ and another oxide, with 7 and 1 planes of cations in turn, stress-free", "what_changes": "that oxide", "about": "These values are gathered from the members' own records, and the series may have further members that aren't given here. A pair of members is compared in the methods that have both. The methods disagree on it if two put it in opposite orders, each by more than any stated margin, and it's otherwise too close to tell if one is within that margin. Signs are counted likewise. A percentage is null where the mean size is within the margin. Agreement between methods doesn't show that they're right.", "quantities": [{"quantity": "its energy over the compounds into which it could split, in meV per formula unit", "methods_and_checks": ["DFT in VASP at 0 K, in small ordered cells, from structures that the learned potential PET-MAD proposed. Each functional has its own relaxations, but for HSE06, which is on the r²SCAN+rVV10 structures. For such cells it has no check against measurements."], "members": [{"member": "GeO₂", "r²SCAN+rVV10": 6.1, "PBEsol": 1.5, "LDA": 2.2, "HSE06": 8.1}, {"member": "SnO₂", "r²SCAN+rVV10": 29.0, "PBEsol": 30.6, "LDA": 32.1, "HSE06": 29.9}], "agreement": {"margin": 1.5, "all methods": {"on_each_member's_sign": {"agree": 1, "disagree": 0, "too_close_to_tell": 1}, "on_each_pair's_order": {"agree": 1, "disagree": 0}}, "PBEsol against r²SCAN+rVV10": {"on_each_member's_sign": {"agree": 1, "disagree": 0, "too_close_to_tell": 1}, "on_each_pair's_order": {"agree": 1, "disagree": 0}, "mean_difference": -1.5, "mean_absolute_difference_as_percent_of_the_mean_size": 17.7, "mean_absolute_difference_in_changes_between_members_as_percent_of_their_mean_size": 27.1}, "LDA against r²SCAN+rVV10": {"on_each_member's_sign": {"agree": 2, "disagree": 0}, "on_each_pair's_order": {"agree": 1, "disagree": 0}, "mean_difference": -0.4, "mean_absolute_difference_as_percent_of_the_mean_size": 19.9, "mean_absolute_difference_in_changes_between_members_as_percent_of_their_mean_size": 30.6}, "HSE06 against r²SCAN+rVV10": {"on_each_member's_sign": {"agree": 2, "disagree": 0}, "on_each_pair's_order": {"agree": 1, "disagree": 0}, "mean_difference": 1.45, "mean_absolute_difference_as_percent_of_the_mean_size": 8.3, "mean_absolute_difference_in_changes_between_members_as_percent_of_their_mean_size": 4.8}}}]}